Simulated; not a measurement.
{"formula": "NH4Sc(NH3)F4", "space_group": "C2", "property": "orbital make-up of the electronic states", "method": {"name": "r²SCAN+rVV10, with Löwdin's projections of the states", "program": "our DFT code", "known_error": "In our tests on 61 crystals, our DFT code and VASP agreed within 0.05 eV on a centre and 1 point on a share nine times in ten, but another choice of orbitals often changes a share by 10 to 60% of itself, and typically moves a centre by 0.1 eV, or by 0.3 for an early metal's d and 0.7 for a metal's p."}, "notes": ["Our DFT code projects the states on free atoms' orbitals, made orthogonal by Löwdin's method, and our own script averages over energy, so counts and shares are approximate.", "A shell's centre is the mean energy of the middle 80% of its filled states, over all its element's atoms, and its marks are the means around their 10% and 90% points. Its count includes its share of the bonds, so a formally empty shell has one too.", "What a shell has below the lowest energy that is counted, as in the 2s bands of N, O and F, is left out, so its count can be short.", "Energies are from the valence-band top, and states are counted down to −12 eV. A shell may have gaps between its marks, so its centre is a mean and needn't be a level. Weight in a distant band can pull a mark far out, and the centre too.", "The shares of the highest filled and the lowest empty state are means over any states that are degenerate with them. Those within 0.3 eV can differ, since a flatter band nearby can outweigh that state.", "The rest of the states lies in shells that aren't named, such as most elements' outer s, or in no orbital, as between the atoms. Most metals' empty p shells aren't projected on, so their neighbours' counts and shares take in part of that weight.", "The d shell of Sc is wide enough to take in part of the neighbours' states, so its weight in the filled states can be too high.", "The remaining notes are on the crystal's structure and ground state.", "The gap in r²SCAN+rVV10 is typically 20 to 30% too narrow, by our tests."], "caution": "The crystal's structure or ground state is in some doubt; see the notes after the results.", "values": {"filled_shells": {"Sc 3d": {"electrons_per_atom": 1.0, "centre_eV": -2.56, "lower_mark_eV": -4.1, "upper_mark_eV": -1.2}, "N 2p": {"electrons_per_atom": 4.3, "centre_eV": -4.82, "lower_mark_eV": -6.4, "upper_mark_eV": -0.8}, "H 1s": {"electrons_per_atom": 0.4, "centre_eV": -5.75, "lower_mark_eV": -6.4, "upper_mark_eV": -4.3}, "F 2p": {"electrons_per_atom": 5.6, "centre_eV": -2.01, "lower_mark_eV": -3.3, "upper_mark_eV": -1.2}}, "shares_within_0.3_eV_of_the_valence_band_top_percent": {"N 2p": 75, "F 2p": 17, "H 1s": 1, "the rest": 7}, "shares_within_0.3_eV_of_the_conduction_band_bottom_percent": {"Sc 3d": 93, "F 2p": 3, "H 1s": 2, "the rest": 1}, "shares_of_the_highest_filled_state_percent": {"N 2p": 67, "F 2p": 26, "H 1s": 1, "the rest": 6}, "shares_of_the_lowest_empty_state_percent": {"Sc 3d": 90, "H 1s": 4, "F 2p": 2, "the rest": 4}}, "structure": {"cell": {"a": 10.205, "b": 6.719, "c": 7.66, "beta": 115.07}, "sites": [["Sc", "2a", 0, 0, 0], ["Sc", "2b", 0, 0.0038, 0.5], ["N", "4c", 0.0986, 0.5108, 0.3419], ["N", "4c", 0.2359, 0.0022, 0.053], ["H", "4c", 0.0195, 0.6031, 0.3443], ["H", "4c", 0.0601, 0.4368, 0.211], ["H", "4c", 0.1296, 0.4106, 0.4541], ["H", "4c", 0.1855, 0.5976, 0.3551], ["H", "4c", 0.2163, 0.6255, 0.8674], ["H", "4c", 0.217, 0.3833, 0.8597], ["H", "4c", 0.2367, 0.4956, 0.0597], ["F", "2a", 0, 0.2978, 0], ["F", "2a", 0, 0.714, 0], ["F", "4c", 0.0757, 0.011, 0.2922], ["F", "4c", 0.1335, 0.7901, 0.651], ["F", "4c", 0.1502, 0.2161, 0.6317]], "relaxed_in": "r²SCAN+rVV10", "starting_structure": "a guess, made by putting other elements into another crystal's structure, and relaxing or resizing it with learned potentials"}, "ground_state": {"method": "r²SCAN+rVV10", "program": "our DFT code", "energy_above_hull_meV_per_atom": 0, "magnetic_order": "none"}, "notes_on_the_results": {"notes": ["The remaining notes are on the crystal's structure and ground state.", "The crystal's relaxation began in space group P1 with 28 atoms in the primitive cell, and ended within 0.03 Å of the higher symmetry of space group C2.", "Started from a learned potential's guess instead, DFT relaxes the crystal into another form, with space group P-1 and 8.72 Å³ per atom, which is 3 meV per atom lower."]}, "run_times": {"this_property": ["Our DFT code, r²SCAN+rVV10 single point with density of states (28 atoms, 100 k-points, 800-point k-mesh for the density of states): 2.5 min on 16 vCPUs (Intel Xeon)."]}}